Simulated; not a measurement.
{"capacitor": "A film of polar (Pca2₁) ZrO₂ (111), 6 cation planes thick, at the polar bulk's lattice, between Ru(0001) electrodes, polarised upwards, with one O vacancy in the outermost layer at the top face", "model": "It's a periodic stack at 0 K, which starts as one domain with abrupt, coherent interfaces, though the search may move their outermost anions. One slab of the electrode joins the film's top to the next image's bottom, which shorts the capacitor. The cell's area is 45.7 Å², each plane has 4 of the film's cations, and the electrodes are strained onto it. Unless a change is named, the film starts stoichiometric, with each face ending in a whole plane of O, one for each outermost cation. Its polar axis is at about 55° to its normal. Polarisation is counted from the cubic fluorite's, with every O kept between its two planes of cations.", "method": "Plane-wave PAW DFT in VASP 6.6.1 at 520 eV, with 4 irreducible k-points, Gaussian smearing of 0.15 eV and no spin. For each face the learned potential PET-MAD proposed structures, from a basin-hopping search of the registry and the outermost atoms' places, at one orientation of the electrode. Where it found several low ones, they were ranked by three DFT steps each, in a film of 4 cation planes whose middle was held as in the bulk. The whole stack's atoms and its third cell vector were then relaxed in r²SCAN+rVV10, with PET-MAD proposing the steps. Every other method is a single point on that structure. In that relaxed stack PET-MAD tried 8 anions to take. After three DFT steps its best starts had 0.00 eV, 0.11 eV, 1.67 eV (from the unrelaxed site) and 0.00 eV over the one that was relaxed in r²SCAN+rVV10, as a neutral cell. The defect repeats every 46 Å² (2.2×10¹⁴ cm⁻²), with its nearest image 7.2 Å away. A defect can trade electrons with the electrodes, and a charged one is then a sheet of charge, which can cost more than a dilute one would. The O goes to O₂ at 0 K, with no zero-point energy or correction of the molecule's binding. Where atoms took each other's sites, the defect is given where it ended. The emptied site is carried with the cation planes beside it. The bands' shifts are those of the electrostatic potential at the cations. A barrier is the distance from the Fermi level to the film's band edge, extrapolated to its outermost cations along the straight line of the electrostatic potential at its middle's atoms, whose slope is the field. In a polar (001) fluorite that line is fitted with a tail from each face, which falls to 31% a plane, so its field is the one that the middle would have without the faces' distortions. r²SCAN+rVV10's edges are those of a crystal that repeats the film's middle, on a Γ-centred mesh and without spin–orbit coupling. A layer's offset is null where it lacks a fifth or more of the bulk's anions. The outermost layer has the O on both sides of the outermost cations.", "known_errors": "These energies have no measured values to be checked against. Faces of nearly the same energy can have very different barriers, and the search can miss a lower one. Between HfO₂, Hf₀.₅Zr₀.₅O₂ and ZrO₂ on one electrode, beyond the usual shift between those films, 30% of the barriers differed by over 0.25 eV (14% of their mean), and the worst by 2.5 eV, which can reverse the change on switching. So such a difference may come from the face that was found, and not from the film or electrode.", "numerical_checks": "The relaxation took 5 DFT points, and left a largest force of 0.017 eV/Å. A single point with spin ended with no moment over 0.05 µB.", "the_film's_bulk": {"lattice": "stress-free", "atoms_in_its_cell": 12, "that_cell's_r²SCAN+rVV10_edges_A": [5.269, 5.059, 5.081], "angles_deg": [90.0, 90.0, 90.0], "gaps_eV": {"r²SCAN+rVV10": 4.39, "PBEsol": 3.83, "LDA": 3.79, "RPBE": 3.93, "TASK": 5.1, "HSE06": 5.53}, "the_polar_phase's_r²SCAN+rVV10_polarisation_across_the_film_uC_per_cm2": 31.7, "its_PBEsol_optical_permittivity": 5.53}, "the_electrodes": {"crystal": "hcp Ru", "face": "Ru(0001)", "r²SCAN+rVV10_bulk_a_b_c_A": [2.699, 2.699, 4.255], "principal_strains_to_fit_the_film_percent": [3.1, 0.4], "atomic_planes": 6, "atoms_in_its_first_plane": {"Ru": 7}}, "energy_to_make_it_eV": {"r²SCAN+rVV10": 4.12, "PBEsol": 3.76, "LDA": 4.19, "RPBE": 3.32, "the_methods_agree_in_sign": "yes", "PBEsol_on_a_finer_k-mesh": 3.75}, "without_the_defect": {"outcome": "It stays polar, with 112% of the bulk's polarisation across its middle.", "r²SCAN+rVV10_barriers_at_the_bottom_and_top_eV": {"for_electrons": [1.63, 1.86], "for_holes": [2.75, 2.52]}, "r²SCAN+rVV10_upward_field_MV_per_cm": 1.5}, "r²SCAN+rVV10_surroundings": {"the_emptied_site": {"height_above_the_bottom_cation_plane_A": 15.55, "its_nearest_atoms_before_A": "Zr 2.05; Ru 2.06; Zr 2.08; O 2.59; O 2.66; O 2.69; Zr 2.72; O 2.81", "and_after_A": "Ru 1.93; Zr 2.06; Zr 2.12; O 2.23; O 2.60; O 2.72; Zr 2.74; O 2.80"}, "electrons_that_the_electrode's_own_atoms_gain_at_the_bottom_and_top_by_Bader": [0.03, 0.78], "cation_planes_from_the_bottom": {"height_A": [0.0, 2.98, 5.94, 8.9, 11.87, 14.82], "cations'_offset_above_their_layer's_anions_A": [0.16, 0.18, 0.17, 0.17, 0.18, 0.22], "that_offset_in_the_bulk_A": [0.17, 0.17, 0.17, 0.17, 0.17, 0.17], "states_at_the_Fermi_level_per_eV_and_cation": [0.092, 0.0049, 0.00028, 0.00038, 0.0075, 0.15], "cations'_mean_Bader_charge_e": [2.58, 2.68, 2.68, 2.68, 2.68, 2.43], "that_offset_without_the_defect_A": [0.17, 0.19, 0.18, 0.19, 0.18, 0.23], "the_defect's_shift_of_the_bands_against_the_Fermi_level_eV": [-0.02, -0.06, -0.1, -0.12, -0.13, -0.02]}}, "r²SCAN+rVV10_structure": {"formula": "O47Zr24Ru42", "cell_A": [[-3.504, 6.256, 0.0], [-7.305, 0.0, 0.0], [1.409, 1.386, 30.771]], "only_these_atoms_are_printed": "those within 4.5 Å of the defect", "the_emptied_site_x_y_z_A": [-2.99, 1.71, 15.55], "atoms_x_y_z_A": "O -5.21 1.31 11.70; Zr -3.24 2.15 11.72; O -1.45 1.35 12.73; O -10.21 5.29 12.84; O -3.74 2.60 13.65; O -7.71 6.08 13.87; O -6.64 2.20 13.97; O -5.06 5.54 14.19; O -8.71 3.49 14.52; Zr -6.82 4.32 14.71; Zr -3.28 4.33 14.81; Zr -1.04 1.30 14.81; Zr -4.93 1.36 14.96; O -6.63 0.15 15.36; O -5.10 3.43 15.51; Ru -3.39 1.37 17.41; Ru -6.20 0.39 17.44; Ru -7.59 4.96 17.47; Ru -8.21 2.30 17.49; Ru -5.47 3.23 17.51; Ru -4.98 5.86 17.53; Ru -2.87 4.05 17.57; Ru -5.04 1.65 19.49; Ru -6.52 6.14 19.54; Ru -2.42 2.55 19.59"}, "notes_on_the_results": {"doubts": ["At one face or both, the electrode's atoms moved by a median of up to 0.3 Å against the film, so the energy includes its sliding or rearranging."]}, "run_times": ["r²SCAN+rVV10 relaxation of the film's bulk crystal in VASP (12 atoms): 715 s on 32 vCPUs (AMD EPYC).", "r²SCAN+rVV10, PBEsol, LDA, RPBE, TASK band edges of the film's bulk crystal in VASP (12 atoms): 106 s on 32 vCPUs (AMD EPYC).", "HSE06 band edges of the film's bulk crystal in VASP (12 atoms): 2,530 s on 32 vCPUs (AMD EPYC).", "r²SCAN+rVV10 Berry phases and PBEsol optical permittivity of the film's bulk crystal in VASP (12 atoms): 964 s on 32 vCPUs (AMD EPYC).", "r²SCAN+rVV10 relaxation of an electrode's bulk crystal in VASP (2 atoms): 217 s on 16 vCPUs (AMD EPYC).", "r²SCAN+rVV10 relaxation and single points of a molecule in VASP (2 atoms): 313 s on 16 vCPUs (AMD EPYC).", "search for an interface's structure with the learned potential PET-MAD, 2 runs (78 atoms): 400 to 442 s each on 32 vCPUs (AMD EPYC).", "first relaxation of a capacitor with the learned potential PET-MAD, 5 runs (90 to 114 atoms): 13 to 20 s each on 8 vCPUs (AMD EPYC, Intel Xeon).", "r²SCAN+rVV10 relaxation of a capacitor in VASP, with steps from PET-MAD, 10 runs (90 to 114 atoms): 1,249 to 3,166 s each on 32 vCPUs (AMD EPYC).", "search for a defect's site with the learned potential PET-MAD, 2 runs (114 atoms): 99 to 122 s each on 32 vCPUs (AMD EPYC, Intel Xeon).", "r²SCAN+rVV10 single point of a capacitor in VASP, with Bader charges by critic2, 2 runs (113 to 114 atoms): 679 to 825 s each on 32 vCPUs (AMD EPYC, Intel Xeon).", "PBEsol, LDA, RPBE single points of a capacitor in VASP, 2 runs (113 to 114 atoms): 955 to 1,164 s each on 32 vCPUs (AMD EPYC, Intel Xeon).", "PBEsol single point of a capacitor in VASP, 2 runs (113 to 114 atoms): 742 to 878 s each on 32 vCPUs (AMD EPYC).", "r²SCAN+rVV10 single point of a capacitor with spin in VASP, 2 runs (113 to 114 atoms): 1,905 to 3,545 s each on 32 vCPUs (AMD EPYC, Intel Xeon).", "TASK single point of a capacitor in VASP (114 atoms): 1,017 s on 32 vCPUs (AMD EPYC).", "r²SCAN+rVV10 band edges and Berry phase of a crystal that repeats the film's middle in VASP (12 atoms): 120 s on 32 vCPUs (AMD EPYC)."]}